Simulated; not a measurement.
{"series": "Thermal ALD from TiCl4 and SiH2Cl2", "what_changes": "the film or its face", "about": "These values are gathered from the members' own records, and the series may have further members that aren't given here. A pair of members is compared in the methods that have both. The methods disagree on it if two put it in opposite orders, each by more than any stated margin, and it's otherwise too close to tell if one is within that margin. Signs are counted likewise. A percentage is null where the mean size is within the margin. Agreement between methods doesn't show that they're right.", "quantities": [{"quantity": "the width of the film's window of self-limited growth up to 400 °C, in K (25 for each temperature in it)", "methods_and_checks": ["Our own mean-field simulations of thermal ALD on one face of the film, every 25 °C from 50 to 650 °C, with rate constants from plane-wave DFT: rev-vdW-DF2's structures and vibrations, and each functional's single points. Doses are 10 Pa of the precursor for 2 s and 100 Pa of each co-reactant for 10 s. optB88-vdW is close kin to rev-vdW-DF2, and RPBE has no dispersion, which can give a molecule a false barrier to landing. The model has only the film's own surface and buries free carbon only where a quantity says so, so it can miss the decomposition that ends a real window. It assumes that by-products never return, so that an uphill cycle can run, that a dose of Si or B limits itself, and that just one layer of a compound film can react in a cycle, and mixes freely. It also assumes that H and a co-reactant's own species don't crowd the precursor's, though in DFT's layers they do. Many windows rest on that, so a note gives rev-vdW-DF2's value with shared crowding where it differs. Each cycle has its own list of steps, whose choice can change a carbon-bearing precursor's growth hundreds of times, and decide whether there is any. A full layer can jam, since a step's products need their whole size in it, which can give a false lack of growth. Growth can be very sensitive to those sizes: making one residue 7% smaller cut one cycle's a hundredfold, and giving fragments that differ only in H their own sizes, in place of one, moved some onsets by over 200 K, in several functionals alike. Growth counts as the film's where it's near its composition, the precursor doesn't go on depositing with its residues, and no one foreign solid stays favoured, with over one atom a nm² of its foreign elements on the face, through all the doses (in unlimited growth, the precursor's) of the last cycle, or of most of the last ones where they swing. One usually is after some dose, so a real film may be impure. Growth doesn't count as self-limited where a longer dose of the precursor, or of a co-reactant with Al or Zn, was found to raise the deposit steeply, to several layers. All four functionals put every checked deposition from a halide, a carbonyl or RuO4 too far uphill, by about half of its enthalpy's mean size, so a lack of growth, or etching, may be false even where they agree. This model missed our pass mark against published processes (70% of each outcome right, and temperatures within 50 K, better than guessing their median and 75% in order). So did an earlier version, whose cases guided its changes. It ran at its own doses, on flat faces, and is fitted to no case, but wasn't built blind to any. Growth counted, self-limited or not, at any temperature that the paper tried, unless one foreign solid stayed favoured. The figures are rev-vdW-DF2's. Its new cases are too few for a pass. Of 6 processes that grew the metal, it grew it in 3, but all of those are just old cases with one more dose. In 6 that grew an oxide or a nitride, it grew no metal, but nothing else either. For 7 precursors, its temperatures of decomposition were a mean 219 K from the published ones (42% of the absolute temperature; +162 K with its sign), or 120 K (23%; +40 K) if their carbon can become graphite, against 85 K for guessing their median. Many of the published ones are only upper bounds, and one is disputed. On the old cases, which are no test of the changes, it grew the metal in 19 of the 24 that did (RPBE in 4, and rev-vdW-DF2 in 2 if every adsorbate crowds every other), and wrongly in 3 of the 11 that didn't. It was off by 78 K (16%; +58 K) in 18 lowest reported temperatures of growth, against 47 K for guessing, and by 267 K (50%; +255 K) in 8 of decomposition, or 126 K (24%; +37 K) with graphite, against 86 K. Temperatures outside 50 to 650 °C count as those ends, and without graphite 9 of the 15 precursors didn't decompose below 650 °C. Most of the processes that grew the metal burn the ligands of Ru, Rh or Ir, and none confirms the model's growth from a chloride, or of a silicide or an aluminide. The model also missed our pass mark on published processes for Co, Cu, Ni, Pt, W and four nitrides, with no silicide or aluminide among them. They were listed beforehand, but the model was then changed after runs on closely related cycles, and a few weren't calculated. In rev-vdW-DF2 it grew the metal in 13 of 15 that did (7 if every adsorbate crowds every other, and 4 in RPBE), though two of those were only a Cu precursor's own decomposition. The count stayed at 13 until more of nitrogen's steps were added, which made it 14, but that came after these results had been seen, so the gain is no test. It grew the metal in just 2 of 12 more that had been set aside as poorer tests. It grew a conducting nitride in 2 of 10 that did, and only from 450 °C. Of 28 that gave an oxide, another nitride or nothing, it wrongly grew the conductor in 11 (4 with that crowding), and nothing in 14. With O₂ or O₃ as the only co-reactant, all 12 processes of Co, Cu, Ni and W really gave oxides, but it gave the metal in 7. It was off by a mean 122 K (23% of the absolute temperature; +89 K with its sign) in 11 lowest reported temperatures of growth, most of all on the nitrides, against 79 K for guessing their median. In 11 temperatures of decomposition, many only bounds and none on Cu or Ni, it was off by 264 K (51%; +264 K), or 135 K (26%; +84 K) with graphite, against 66 K. Those figures count as 650 °C the 2 that didn't grow below that, and the 7 that didn't decompose (1 with graphite)."], "members": [{"member": "C49-TiSi₂(021)", "note": "Near or below the simulated amounts of Cl* and SiCl*, DFT's layers rebuild the face or react, so their saturation is unsure, and a real face may go on reacting.", "rev-vdW-DF2": 0.0, "r²SCAN+rVV10": 0.0, "optB88-vdW": 0.0, "RPBE": 0.0}, {"member": "C54-TiSi₂(111)", "note": "Near or below the simulated amounts of Cl* and Si*, DFT's layers rebuild the face or react, so their saturation is unsure, and a real face may go on reacting.", "rev-vdW-DF2": 0.0, "r²SCAN+rVV10": 0.0, "optB88-vdW": 0.0, "RPBE": 0.0}, {"member": "C54-TiSi₂(131)", "note": "Whether the film grows up to 400 °C in rev-vdW-DF2 is reversed if a metal atom can join or leave the film with one halogen, as at a kink. Near or below the simulated amounts of Si*, DFT's layers rebuild the face or react, so their saturation is unsure, and a real face may go on reacting.", "rev-vdW-DF2": 0.0, "r²SCAN+rVV10": 0.0, "optB88-vdW": 0.0, "RPBE": 0.0}, {"member": "TiSi(210)", "rev-vdW-DF2": 0.0, "r²SCAN+rVV10": 0.0, "optB88-vdW": 0.0, "RPBE": 0.0}, {"member": "Ti₅Si₃(0001)", "note": "In rev-vdW-DF2 at 250 to 400 °C a dose converts or removes nearly all of the main solid in the one layer within reach, so with a deeper reach it might go on.", "rev-vdW-DF2": 0.0, "r²SCAN+rVV10": 0.0, "optB88-vdW": 0.0, "RPBE": 0.0}], "agreement": {"margin": 25.0, "all methods but RPBE": {"on_each_member's_sign": {"agree": 0, "disagree": 0, "too_close_to_tell": 5}, "on_each_pair's_order": {"agree": 0, "disagree": 0, "too_close_to_tell": 10}}, "all methods": {"on_each_member's_sign": {"agree": 0, "disagree": 0, "too_close_to_tell": 5}, "on_each_pair's_order": {"agree": 0, "disagree": 0, "too_close_to_tell": 10}}, "r²SCAN+rVV10 against rev-vdW-DF2": {"on_each_member's_sign": {"agree": 0, "disagree": 0, "too_close_to_tell": 5}, "on_each_pair's_order": {"agree": 0, "disagree": 0, "too_close_to_tell": 10}, "mean_difference": 0.0, "mean_absolute_difference_as_percent_of_the_mean_size": null, "mean_absolute_difference_in_changes_between_members_as_percent_of_their_mean_size": null}, "optB88-vdW against rev-vdW-DF2": {"on_each_member's_sign": {"agree": 0, "disagree": 0, "too_close_to_tell": 5}, "on_each_pair's_order": {"agree": 0, "disagree": 0, "too_close_to_tell": 10}, "mean_difference": 0.0, "mean_absolute_difference_as_percent_of_the_mean_size": null, "mean_absolute_difference_in_changes_between_members_as_percent_of_their_mean_size": null}, "RPBE against rev-vdW-DF2": {"on_each_member's_sign": {"agree": 0, "disagree": 0, "too_close_to_tell": 5}, "on_each_pair's_order": {"agree": 0, "disagree": 0, "too_close_to_tell": 10}, "mean_difference": 0.0, "mean_absolute_difference_as_percent_of_the_mean_size": null, "mean_absolute_difference_in_changes_between_members_as_percent_of_their_mean_size": null}}}]}